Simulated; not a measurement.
{"material": "Cm InGa₃N₄(010) [wurtzite (11-20)] on R-3 La₄Ti₃O₁₂(10-14)", "family": "junctions of semiconductors and insulators", "design": {"substrate": "La4Ti3O12", "film": "InGa3N4", "fit": 1}, "method": "One abrupt interface between two stoichiometric slabs in vacuum, at 0 K, with the film strained to the substrate. Indices are on the axes of each space group's standard setting. Each crystal was relaxed beforehand in r²SCAN+rVV10 in VASP. The learned potential PET-MAD ranked its faces and endings, and with D3 chose the arrangement, and but for magnetic metals and some other magnets set the film's thinning and inner displacements and each slab's far face, which DFT holds as they are. r²SCAN+rVV10 in our DFT code (PAW, 480 eV, dipole correction) relaxed up to 6 Å on each side of the interface, and the same atoms of each slab alone, for up to three pairs of endings. The values are those of the pair with the highest work of separation less the cost of its two cuts, which is the potential's less what the bare slabs gain in DFT. Band edges are those of the unstrained bulk crystals in HSE06, plus any spin–orbit shift from r²SCAN in VASP, lined up by the atoms' potentials in each slab's middle, and followed to the interface along any field there.", "check_against_measurements": {"summary": "The valence offsets were compared with published measurements on 103 pairs, whatever face was measured, and the conduction offsets on 40, many of them derived from measured gaps. They were 0.91 and 0.93 eV off (root mean square). Half of the valence offsets were within 0.38 eV, but 19 missed by over 1 eV, and the worst by 3.9 eV. Sorted afterwards, those with a face that is said to be made neutral by a partly filled plane, or with a warning of a field, did no better than predicting no change, and those with a gap of over 6 eV were about 1.2 eV off. The work and the dipole are unchecked. About a fifth of the library was added after this comparison: most of its magnets, ordered alloys and semimetals, every crystal of over 24 atoms, and those with Pr, Nd or a noble gas.", "properties": {"valence offset": {"bar": "missed, with a mean error in a change of 0.92 eV, against a bar of 0.35 and 1.76 for predicting no change", "least_change_taken_as_resolved": "0.95 eV"}, "conduction offset": {"bar": "missed, with a mean error in a change of 0.70 eV, against a bar of 0.35 and 1.42 for predicting no change", "least_change_taken_as_resolved": "0.95 eV"}}}, "known_limit": "Our DFT code often warns that a k-mesh, which is shifted off Γ, lacks the crystal's symmetry. For 107 bulk crystals with that warning, the HSE06 gaps were within 0.1 eV of VASP's. Its effect on the slabs is untested.", "warnings": ["InGa₃N₄ is a small ordered cell, which stands for a crystal whose mixed atoms are usually disordered. Its gap and band edges may differ from a random one's by a few tenths of an eV.", "Nothing tests how far the two crystals would react in time, or whether this interface could be grown. Other faces, endings or oxygen contents can give very different values."], "caution": "Some of these results are doubtful; see the notes after them.", "substrate": {"formula": "La4Ti3O12", "space_group": "R-3", "lattice_lengths_A": [5.55, 5.55, 26.082], "face": "(10-14)", "cells_in_the_ending": 1, "outer_planes_before_relaxing": "O, LaO at 0.5 Å, TiO at 1.2 Å, LaO at 1.7 Å (the cut goes through a plane of La₂O₂, and leaves it partly filled, with LaO)", "on_the_relaxed_bare_face": "each element's outermost atom lies at a depth of 0.0 Å for O, 0.7 Å for La and 1.1 Å for Ti", "hse06_gap_eV": 4.5, "r2scan_rvv10_gap_without_spin_orbit_coupling_eV": 3.38, "spin_orbit_coupling_included": true, "bare_ionisation_energy_eV": 6.87, "bare_electron_affinity_eV": 2.37}, "film": {"formula": "InGa3N4", "space_group": "Cm", "lattice_lengths_A": [12.058, 3.263, 5.677], "face": "(010)", "cells_in_the_ending": 1, "outer_planes_before_relaxing": "InGa₃N₄, InGa₃N₄ at 1.6 Å", "on_the_relaxed_bare_face": "each element's outermost atom lies at a depth of 0.0 Å for N, 0.1 Å for In and 0.4 Å for Ga", "note": "The lattice lengths are the unstrained crystal's, and the bare levels the strained film's.", "hse06_gap_eV": 2.19, "r2scan_rvv10_gap_without_spin_orbit_coupling_eV": 1.36, "spin_orbit_coupling_included": true, "bare_ionisation_energy_eV": 6.17, "bare_electron_affinity_eV": 3.98}, "fit": "1 cell of InGa₃N₄(010) on 1 of La₄Ti₃O₁₂(10-14), with [001] along [1-210], in 59.9 Å² and 207 atoms; the film is strained by +1.3% and −2.2% in the plane and +0.6% along its normal", "values": {"valence_offset_eV": 2.18, "conduction_offset_eV": -0.12, "work_of_separation_J_per_m2": 1.69, "shortest_distance_across_A": 1.91, "interface_dipole_eV": 1.49, "alignment": "between types I and II, as the two conduction edges are nearly level"}, "standard_errors": {}, "definitions": {"valence_offset_eV": "The film's valence edge less the substrate's.", "conduction_offset_eV": "The film's conduction edge less the substrate's.", "work_of_separation_J_per_m2": "The energy to part the interface into two relaxed slabs, with the film still strained.", "shortest_distance_across_A": "The shortest distance between an atom of the substrate and one of the film.", "interface_dipole_eV": "How far joining raises the film's levels against the substrate's, from where a common vacuum level puts them."}, "search": ["the learned potential PET-MAD, with D3's dispersion, relaxed 64 placings of 2 pairs of endings, and has a work of separation of 1.69 J/m² for this one", "La₄Ti₃O₁₂ ends, before relaxing and in one cell of its face, in O, LaO at 0.5 Å, TiO at 1.2 Å, LaO at 1.7 Å (the cut goes through a plane of La₂O₂, and leaves it partly filled, with LaO)", "InGa₃N₄ ends, before relaxing and in one cell of its face, in InGa₃N₄, InGa₃N₄ at 1.6 Å", "InGa₃N₄'s indices are on its ordered cell's axes, and its (010) is the (11-20) face of its parent wurtzite"], "other_endings": ["in the same DFT with La₄Ti₃O₁₂ ending in LaO, O at 0.6 Å, TiO at 1.0 Å, LaO at 1.5 Å (the cut goes through a plane of La₂O₃, and leaves it partly filled, with LaO), which ranks 0.11 J/m² behind: valence offset +1.23 eV, conduction offset −1.08 eV, dipole +1.46 eV and work of separation 1.63 J/m², with a bare ionisation energy of 5.94 eV for La₄Ti₃O₁₂ and Ga–O nearest across (its joined cell's furthest atom, of La, moved 1.05 Å)"], "bonding": "shortest distance across 1.91 Å (Ga–O, the film's atom first); contacts within 1.17 times their covalent radii and 0.7 Å of both atoms' shortest: Ga–O 5.0 per nm² at 1.91–2.02 Å, N–Ti 1.7 per nm² at 1.98 Å, N–La 3.3 per nm² at 2.36–2.70 Å, In–O 1.7 per nm² at 2.37 Å", "structure": {"cell_A": [[5.55, 0.0, 0.0], [0.0, 10.8, 0.0], [0.0, 0.0, 56.0]], "symbols": "O O La Ti O O La O O Ti O O La O O Ti O La O O La O Ti O O La O O Ti O O La O O Ti O La O O La O Ti O O La O O Ti O O La O O Ti O La O O La O Ti O O La O O Ti O O La O O Ti O La O O La O Ti O O La O O Ti O O La O O Ti La O O In Ga Ga Ga N N N N In Ga Ga Ga N N N N In Ga Ga Ga N N N N In Ga Ga Ga N N N N In Ga Ga Ga N N N N In Ga Ga Ga N N N N In Ga Ga Ga N N N N In Ga Ga Ga N N N N In Ga Ga Ga N N N N In Ga Ga Ga N N N N In Ga Ga Ga N N N N In Ga Ga Ga N N N N In Ga Ga Ga N N N N In Ga Ga Ga N N N N", "substrate_atoms": 95, "positions_from_the_learned_potential_A": [[3.5, 6.9, 6.92], [0.25, 5.39, 6.64], [2.28, 4.88, 7.31], [5.17, 6.65, 7.79], [1.62, 10.69, 8.21], [5.44, 8.56, 8.19], [2.64, 8.35, 8.53], [1.37, 6.35, 8.81], [1.36, 3.32, 8.87], [0.12, 10.24, 9.14], [4.22, 6.29, 9.34], [3.98, 3.53, 9.22], [2.8, 1.38, 9.7], [5.26, 1.2, 9.78], [3.79, 9.83, 10.01], [0.02, 3.22, 10.07], [1.01, 9.72, 10.61], [2.8, 4.99, 10.85], [2.48, 7.59, 10.96], [0.38, 4.8, 11.06], [0.03, 7.27, 11.11], [1.51, 2.44, 11.43], [2.81, 9.22, 11.75], [4.24, 2.86, 11.81], [3.07, 0.43, 12.25], [5.55, 0.34, 12.36], [4.38, 8.87, 12.63], [4.01, 6.05, 12.68], [2.77, 2.25, 12.91], [1.54, 9.25, 13.14], [1.17, 6.42, 13.19], [5.55, 4.16, 13.49], [2.45, 4.06, 13.56], [1.23, 1.69, 13.97], [2.77, 6.06, 14.07], [4.0, 2.02, 14.42], [0.0, 7.91, 14.7], [5.18, 10.45, 14.77], [3.14, 7.69, 14.91], [2.77, 10.23, 14.98], [4.32, 5.33, 15.27], [5.55, 1.28, 15.61], [1.55, 5.66, 15.71], [0.32, 3.28, 16.13], [2.77, 3.18, 16.2], [1.6, 0.92, 16.5], [1.24, 8.9, 16.54], [0.0, 5.1, 16.78], [4.31, 1.3, 17.01], [3.95, 9.27, 17.06], [2.77, 7.01, 17.36], [5.23, 6.92, 17.42], [4.0, 4.54, 17.84], [0.0, 8.91, 17.94], [1.23, 4.87, 18.28], [2.77, 10.76, 18.57], [2.41, 2.5, 18.64], [0.37, 10.54, 18.78], [0.0, 2.28, 18.85], [1.55, 8.18, 19.14], [2.77, 4.13, 19.48], [4.32, 8.51, 19.58], [3.1, 6.13, 20.0], [0.0, 6.04, 20.07], [4.38, 3.77, 20.37], [4.01, 0.95, 20.41], [2.77, 7.95, 20.64], [1.51, 4.16, 20.85], [1.18, 1.3, 21.04], [5.55, 9.93, 21.19], [2.53, 9.74, 21.39], [1.3, 7.3, 21.69], [2.78, 1.04, 21.9], [4.05, 7.62, 22.08], [0.04, 2.9, 22.64], [5.19, 5.3, 22.59], [3.13, 2.67, 22.56], [2.76, 5.19, 22.52], [4.58, 0.54, 23.15], [5.54, 6.97, 23.41], [1.77, 0.41, 23.64], [0.34, 8.98, 23.67], [2.78, 8.82, 23.76], [1.65, 6.68, 24.17], [1.47, 3.67, 24.44], [5.52, 10.61, 24.53], [4.27, 7.02, 24.66], [4.41, 3.55, 24.98], [2.91, 1.63, 25.45], [0.46, 0.95, 25.98], [3.96, 10.02, 25.4], [0.37, 3.72, 26.05], [2.93, 5.48, 25.84], [0.45, 5.46, 26.5], [2.24, 3.37, 26.86], [0.86, 3.85, 49.21], [2.42, 6.59, 48.9], [1.02, 9.24, 48.94], [2.46, 1.2, 48.86], [0.72, 5.88, 49.14], [2.6, 8.37, 49.36], [0.84, 0.28, 49.02], [2.75, 2.98, 49.21], [3.59, 9.16, 47.66], [5.41, 1.02, 47.53], [3.55, 3.72, 47.6], [5.38, 6.47, 47.55], [3.56, 0.48, 47.47], [5.31, 2.96, 47.64], [3.54, 5.76, 47.54], [5.55, 8.44, 47.53], [0.75, 3.77, 45.93], [2.63, 6.43, 45.87], [0.82, 9.15, 45.88], [2.63, 1.12, 45.86], [0.75, 5.9, 45.89], [2.58, 8.37, 45.95], [0.79, 0.36, 45.87], [2.75, 3.08, 45.91], [3.54, 9.18, 44.26], [5.42, 1.02, 44.26], [3.58, 3.75, 44.26], [5.42, 6.52, 44.26], [3.53, 0.51, 44.26], [5.32, 2.95, 44.26], [3.57, 5.76, 44.26], [5.53, 8.48, 44.26], [0.76, 3.78, 42.62], [2.64, 6.42, 42.62], [0.8, 9.15, 42.62], [2.65, 1.12, 42.62], [0.76, 5.91, 42.62], [2.55, 8.35, 42.62], [0.8, 0.36, 42.62], [2.75, 3.08, 42.62], [3.54, 9.18, 40.98], [5.42, 1.02, 40.98], [3.58, 3.75, 40.98], [5.42, 6.52, 40.98], [3.53, 0.51, 40.98], [5.32, 2.95, 40.98], [3.57, 5.76, 40.98], [5.53, 8.48, 40.98], [0.76, 3.78, 39.34], [2.64, 6.42, 39.34], [0.8, 9.15, 39.34], [2.65, 1.12, 39.34], [0.76, 5.91, 39.34], [2.55, 8.35, 39.34], [0.8, 0.36, 39.34], [2.75, 3.08, 39.34], [3.54, 9.18, 37.7], [5.42, 1.02, 37.7], [3.58, 3.75, 37.7], [5.42, 6.52, 37.7], [3.53, 0.51, 37.7], [5.32, 2.95, 37.7], [3.57, 5.76, 37.7], [5.53, 8.48, 37.7], [0.76, 3.78, 36.05], [2.64, 6.42, 36.05], [0.8, 9.15, 36.05], [2.65, 1.12, 36.05], [0.76, 5.91, 36.05], [2.55, 8.35, 36.05], [0.8, 0.36, 36.05], [2.75, 3.08, 36.05], [3.54, 9.18, 34.41], [5.42, 1.02, 34.41], [3.58, 3.75, 34.41], [5.42, 6.52, 34.41], [3.53, 0.51, 34.41], [5.32, 2.95, 34.41], [3.57, 5.76, 34.41], [5.53, 8.48, 34.41], [0.76, 3.78, 32.77], [2.64, 6.42, 32.77], [0.8, 9.15, 32.77], [2.65, 1.12, 32.77], [0.76, 5.91, 32.77], [2.55, 8.35, 32.77], [0.8, 0.36, 32.77], [2.75, 3.08, 32.77], [3.53, 9.15, 31.07], [5.4, 1.01, 31.12], [3.59, 3.76, 31.2], [5.43, 6.53, 31.16], [3.53, 0.48, 31.15], [5.32, 2.96, 31.11], [3.58, 5.78, 31.18], [0.01, 8.49, 31.11], [0.75, 3.78, 29.43], [2.64, 6.48, 29.54], [0.79, 9.11, 29.39], [2.63, 1.06, 29.51], [0.8, 5.89, 29.56], [2.59, 8.41, 29.32], [0.77, 0.36, 29.44], [2.68, 3.0, 29.69], [3.69, 9.3, 27.66], [5.34, 1.08, 27.89], [3.53, 3.73, 28.2], [5.37, 6.52, 28.01], [3.49, 0.58, 27.85], [5.22, 2.99, 27.76], [3.61, 5.68, 28.1], [5.54, 8.37, 27.8]], "relaxed_positions_A": [[3.5, 6.9, 6.92], [0.25, 5.39, 6.64], [2.28, 4.88, 7.31], [5.17, 6.65, 7.79], [1.62, 10.69, 8.21], [5.44, 8.56, 8.19], [2.64, 8.35, 8.53], [1.37, 6.35, 8.81], [1.36, 3.32, 8.87], [0.12, 10.24, 9.14], [4.22, 6.29, 9.34], [3.98, 3.53, 9.22], [2.8, 1.38, 9.7], [5.26, 1.2, 9.78], [3.79, 9.83, 10.01], [0.02, 3.22, 10.07], [1.01, 9.72, 10.61], [2.8, 4.99, 10.85], [2.48, 7.59, 10.96], [0.38, 4.8, 11.06], [0.03, 7.27, 11.11], [1.51, 2.44, 11.43], [2.81, 9.22, 11.75], [4.24, 2.86, 11.81], [3.07, 0.43, 12.25], [5.55, 0.34, 12.36], [4.38, 8.87, 12.63], [4.01, 6.05, 12.68], [2.77, 2.25, 12.91], [1.54, 9.25, 13.14], [1.17, 6.42, 13.19], [5.55, 4.16, 13.49], [2.45, 4.06, 13.56], [1.23, 1.69, 13.97], [2.77, 6.06, 14.07], [4.0, 2.02, 14.42], [0.0, 7.91, 14.7], [5.18, 10.45, 14.77], [3.14, 7.69, 14.91], [2.77, 10.23, 14.98], [4.32, 5.33, 15.27], [5.55, 1.28, 15.61], [1.55, 5.66, 15.71], [0.32, 3.28, 16.13], [2.77, 3.18, 16.2], [1.6, 0.92, 16.5], [1.24, 8.9, 16.54], [0.0, 5.1, 16.78], [4.31, 1.3, 17.01], [3.95, 9.27, 17.06], [2.77, 7.01, 17.36], [5.23, 6.92, 17.42], [4.0, 4.54, 17.84], [0.0, 8.91, 17.94], [1.23, 4.87, 18.28], [2.77, 10.76, 18.57], [2.41, 2.5, 18.64], [0.37, 10.54, 18.78], [0.0, 2.28, 18.85], [1.55, 8.18, 19.14], [2.77, 4.13, 19.48], [4.32, 8.51, 19.58], [3.1, 6.13, 20.0], [0.0, 6.04, 20.07], [4.38, 3.77, 20.37], [4.01, 0.95, 20.41], [2.77, 7.95, 20.64], [1.52, 4.15, 20.85], [1.18, 1.31, 21.03], [5.55, 9.9, 21.21], [2.53, 9.75, 21.37], [1.29, 7.33, 21.68], [2.78, 1.03, 21.89], [4.06, 7.65, 22.07], [0.04, 2.88, 22.65], [5.19, 5.3, 22.57], [3.13, 2.66, 22.58], [2.77, 5.13, 22.56], [4.54, 0.51, 23.15], [5.54, 6.97, 23.4], [1.73, 0.43, 23.64], [0.33, 8.98, 23.68], [2.77, 8.82, 23.75], [1.65, 6.66, 24.16], [1.47, 3.68, 24.43], [5.51, 10.6, 24.55], [4.26, 7.01, 24.63], [4.39, 3.58, 24.98], [2.89, 1.65, 25.43], [0.46, 0.92, 26.0], [3.93, 10.01, 25.4], [0.37, 3.76, 26.05], [2.94, 5.52, 25.86], [0.43, 5.49, 26.5], [2.23, 3.39, 26.85], [0.86, 3.86, 49.22], [2.41, 6.6, 48.91], [1.01, 9.25, 48.95], [2.46, 1.21, 48.87], [0.71, 5.89, 49.15], [2.6, 8.38, 49.37], [0.84, 0.29, 49.02], [2.74, 2.99, 49.21], [3.58, 9.17, 47.67], [5.4, 1.03, 47.53], [3.55, 3.73, 47.61], [5.38, 6.48, 47.56], [3.56, 0.49, 47.48], [5.31, 2.97, 47.65], [3.53, 5.76, 47.54], [5.54, 8.45, 47.54], [0.74, 3.78, 45.94], [2.62, 6.44, 45.87], [0.81, 9.15, 45.89], [2.63, 1.12, 45.86], [0.74, 5.91, 45.89], [2.57, 8.38, 45.96], [0.79, 0.37, 45.88], [2.75, 3.09, 45.92], [3.53, 9.19, 44.27], [5.41, 1.02, 44.27], [3.57, 3.75, 44.27], [5.42, 6.53, 44.27], [3.53, 0.52, 44.27], [5.32, 2.96, 44.27], [3.57, 5.77, 44.27], [5.52, 8.49, 44.27], [0.76, 3.79, 42.63], [2.64, 6.42, 42.63], [0.8, 9.16, 42.63], [2.64, 1.13, 42.63], [0.75, 5.92, 42.63], [2.54, 8.36, 42.63], [0.79, 0.37, 42.63], [2.75, 3.09, 42.63], [3.53, 9.19, 40.99], [5.41, 1.02, 40.99], [3.57, 3.75, 40.99], [5.42, 6.53, 40.99], [3.53, 0.52, 40.99], [5.32, 2.96, 40.99], [3.57, 5.77, 40.99], [5.52, 8.49, 40.99], [0.76, 3.79, 39.35], [2.64, 6.42, 39.34], [0.8, 9.16, 39.35], [2.64, 1.13, 39.34], [0.75, 5.92, 39.34], [2.54, 8.36, 39.35], [0.79, 0.37, 39.34], [2.75, 3.09, 39.35], [3.53, 9.19, 37.7], [5.41, 1.02, 37.7], [3.57, 3.75, 37.7], [5.42, 6.53, 37.7], [3.53, 0.52, 37.7], [5.32, 2.96, 37.7], [3.57, 5.77, 37.7], [5.52, 8.49, 37.7], [0.76, 3.79, 36.06], [2.64, 6.42, 36.06], [0.8, 9.16, 36.06], [2.64, 1.13, 36.06], [0.75, 5.92, 36.06], [2.54, 8.36, 36.06], [0.79, 0.37, 36.06], [2.75, 3.09, 36.06], [3.53, 9.19, 34.42], [5.41, 1.02, 34.42], [3.57, 3.75, 34.42], [5.42, 6.53, 34.42], [3.53, 0.52, 34.42], [5.32, 2.96, 34.42], [3.57, 5.77, 34.42], [5.52, 8.49, 34.42], [0.76, 3.79, 32.78], [2.64, 6.42, 32.78], [0.8, 9.16, 32.78], [2.64, 1.13, 32.78], [0.75, 5.92, 32.78], [2.54, 8.36, 32.78], [0.79, 0.37, 32.78], [2.75, 3.09, 32.78], [3.53, 9.16, 31.08], [5.4, 1.02, 31.13], [3.58, 3.77, 31.21], [5.42, 6.54, 31.17], [3.52, 0.48, 31.15], [5.32, 2.97, 31.1], [3.57, 5.8, 31.18], [0.0, 8.5, 31.11], [0.74, 3.79, 29.43], [2.64, 6.49, 29.55], [0.79, 9.13, 29.39], [2.62, 1.07, 29.51], [0.79, 5.91, 29.57], [2.59, 8.42, 29.3], [0.76, 0.37, 29.44], [2.67, 3.02, 29.7], [3.69, 9.32, 27.66], [5.33, 1.1, 27.89], [3.52, 3.74, 28.21], [5.36, 6.54, 28.03], [3.48, 0.6, 27.85], [5.21, 3.01, 27.75], [3.61, 5.69, 28.11], [5.55, 8.4, 27.8]], "largest_force_eV_per_A": 0.017}, "notes_on_the_results": {"warnings": ["La₄Ti₃O₁₂'s bare levels, and so the dipole, are those of its partly filled plane, and may be far from a real surface's. So may the line-up, where the crystals hardly bond.", "The joined cell has rearranged, moving an atom of O in La₄Ti₃O₁₂ by 1.4 Å, and another search could end elsewhere.", "The crystals have begun to react or mix, and the values include that. These atoms have lost at least half of their shortest bonds to their own crystal, and are bonded to the other: 1 O of La₄Ti₃O₁₂ (from Ti to Ga)."]}, "run_times": ["structure search with the learned potential PET-MAD and D3 (207 atoms): 736 s on 16 vCPUs (AMD EPYC).", "r²SCAN+rVV10 potentials and edges of a bulk crystal in our DFT code, 2 runs (8 to 19 atoms): 8 to 13 s each on 16 vCPUs (AMD EPYC).", "HSE06 band edges of a bulk crystal in our DFT code (19 atoms): 15 s on 60 vCPUs (AMD EPYC).", "HSE06 band edges of a bulk crystal in our DFT code (8 atoms): 9 s on 16 vCPUs (Intel Xeon).", "r²SCAN+rVV10 relaxation of a slab in our DFT code, 5 runs (95 to 207 atoms): 68 to 881 s each on 16 vCPUs (AMD EPYC, Intel Xeon).", "r²SCAN+rVV10 single point of a slab in our DFT code, 5 runs (95 to 207 atoms): 68 to 165 s each on 16 vCPUs (AMD EPYC, Intel Xeon)."]}